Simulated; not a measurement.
{"film": "amorphous In–Ga–Zn oxide (In:Ga:Zn = 1:1:4)", "defect": "one H in an oxygen vacancy", "series": "Single H atoms in oxygen vacancies in amorphous In–Ga–Zn oxide (In:Ga:Zn = 1:1:4), from site to site", "method": "Plane-wave PAW DFT in our DFT code, at the one k-point (¼, ¼, ¼) and at the film's own fixed lattice. r²SCAN found the structures, with the middle of a smooth cutoff at 330 eV in the searches and then at 540 eV. HSE06, DD-PBE0 and HISS are single points at those structures, at 510 eV. DD-PBE0 has 1/ε∞ = 0.272 of exact exchange, by the film's calculated ε∞, and HISS is a double range-separated hybrid. An even number of electrons was relaxed without spin, and then tested for a lower magnetic state in r²SCAN, but in the hybrids only at saddles with a narrow gap. \"HSE06, relaxed\" is no single point, but has each structure converged again in HSE06. At each charge DFT relaxed starting structures about the site, and for a full shell that stayed there a learned potential proposed more. The lowest form at the site was taken, which needn't be the lowest in the cell. Where hops were searched, it then settled, step by step, into any lower minimum that it reaches with its electrons kept, either over less than 0.2 eV or, if that minimum is no hop away, by a way no higher than its lowest hop. Values are for the settled form unless they say otherwise. Only forms with the H on metal were searched, and a hydroxyl beside trapped electrons may lie lower. Further electrons count as the defect's if a metal within 4.2 Å of the H has a good share of them, so their trap may be a new bond beside it. Some starts at −1 moved metals or an O by 1 to 3 Å to make room for one, and how fast such a form arises is unknown. The learned potential followed up only the first round of those starts, and only where that gave a new or lower form. A hop moves an O or H by over 1.5 Å to another site, or changes what an H is bonded to. It keeps any trapped electrons at every minimum and saddle on its way, and in r²SCAN has a barrier back of at least 0.15 eV. Its barrier is r²SCAN's highest saddle over the start, with no zero-point energy or correction for images. Where it has several, those within 0.1 eV of that one were tested too, and some lower ones, as where its prefactor is large. Its rate adds the waiting time over any of them that lengthens the wait by a quarter or more in some method. An untested one may still be the slowest. A rate is along that one way, and counts no time in any minimum but the start. A hop's end may fall further. A single hop may be undone, so these aren't the activation energies of diffusion. Climbing-image nudged elastic bands (NEBs) ran towards the likeliest neighbouring minima. A saddle was sought at each hump, and any that converged was relaxed down both sides, until saddles, or NEBs with no hump, joined the two ends, or a few rounds had run. The lowest hops found are given, with each sort of end in turn. Rates are from harmonic transition-state theory with quantum modes and no thermal expansion, times Skodje and Truhlar's tunnelling factor for a parabolic barrier. A prefactor is one saddle's rate divided by exp(−barrier/kT), so it includes the zero-point energy, which the barrier leaves out. Every method's rate has r²SCAN's prefactor, in which any other mode within 15 cm⁻¹ of zero counts as 15. The modes are the whole cell's, at the lower cutoff. Structures and charges are r²SCAN's. In, Ga and Zn count as bonded to O within 2.65, 2.35 and 2.5 Å, and to H within 2.45, 2.2 and 2.25. A bond to O is broken or made if it passes that by 0.15 Å on both sides. Coordinates are in Å from the O, the vacant site, the H or the middle of two H.", "film's_making": "The film is modelled by 6 cubic, periodic and stoichiometric cells of 156 atoms, with no surface and no hydrogen of their own. A learned potential cooled each from a melt, at 10 K/ps from 1,900 to 700 K, at no pressure. 2 more of this film's cells were dropped for beginning to crystallise. r²SCAN relaxed the cells to zero pressure, though a cube keeps a shear stress of about 1 GPa, and aged them: it put a vacancy (neutral, and +2) or a proton at each O, or a hydride beside each metal atom, relaxed, undid that and relaxed again, and kept any form that was over 0.04 eV lower with no O–O or metal–metal bond. A wider search can still find lower ones. A sputtered or ALD film isn't made so, and its structure may differ.", "known_errors": "At 34 sites r²SCAN's search was repeated with twice the effort and another seed. Of their 50 lowest barriers, 37 stayed within 0.05 eV. The rest moved by a median of 24%, and three several-fold, mostly as the defect began in another form. At the full cutoff and with opposite finite differences, 12 hops' r²SCAN prefactors moved by 0.08 of a decade (root mean square; 20%), but the harmonic approximation itself wasn't tested. Converged again in cells eight times as large, in r²SCAN at the lower cutoff, 61 barriers moved by 0.10 eV (root mean square; 12% of their mean), and most where the defect rearranges the film widely. Nine more had saddles whose filled level lay over r²SCAN's conduction edge or within 0.3 eV of it, and at least four of those ionised. Even with their electrons kept at the defect, the nine fell by 25% on average (17% in HSE06 at those structures), and two by over 75%. At the same structures, 31 r²SCAN barriers differed in VASP by 0.05 eV (root mean square; 6%). Against the RPA at the same structures, 36 barriers of defects with H were on average 12% lower in r²SCAN, and 7 to 8% in HSE06 and DD-PBE0, while HISS's scattered by 12%. For 24 of bare vacancies, the root mean square difference was 5% in HSE06 and DD-PBE0, 10% in r²SCAN and 14% in HISS.", "lab_check": "We found no measured barrier or rate that is known to be this defect's, so these values are unchecked. Models of films' anneals and transistors' drift that were built on like calculations have missed their tests against measurements.", "cell": {"atoms": "In12 Ga12 Zn48 O84", "side_Å": 12.55, "film's_density_g/cm³": 5.7}, "site": "cell 5, site 98 (InZn3), an O that was chosen at random, apart from its cell's others", "charges": [{"charge": "+1", "start": {"vacant_O_site_in_the_perfect_film": {"its_metals_(and_how_many_O_each_has)": "Zn at 1.87 Å (4 O), Zn at 1.92 Å (4 O), Zn at 1.93 Å (4 O), In at 2.24 Å (6 O)", "Bader_charge_e": -1.29, "electron's_potential_energy_over_the_mean_at_O_eV": -0.01}, "hydrogen_is": "H on metal", "hydrogen": [{"nearest_O_Å": 2.669, "its_metals": "Zn at 1.69 Å (3 O), Zn at 1.81 Å (3 O), Zn at 1.84 Å (3 O)", "Bader_charge_e": -0.46}]}, "search": "49 relaxations at neighbouring places, 25 NEBs and 25 saddles", "hops": [{"hop": "from H on metal to a hydroxyl", "saddles_on_the_way": 1, "H_moves_Å": [2.89], "film's_change": {"furthest_move": "Zn by 0.32 Å"}, "saddle": {"its_unstable_mode_moves_most": "H", "hydrogen": [{"nearest_O_Å": 1.41, "next_O_Å": 2.76, "between_those_O_Å": 2.91, "nearest_O's_metals": "Zn at 1.97 Å (4 O), Zn at 2.04 Å (3 O), In at 2.16 Å (6 O)", "its_metals": "Zn at 1.77 Å (3 O), Zn at 1.81 Å (3 O)", "Bader_charge_e": -0.03}], "atoms_within_3.5_Å_of_the_moving_H_xyz": "H 0.00 0.00 0.00; O -1.07 -0.26 -0.88; Zn 0.78 0.24 1.57; Zn 0.58 -1.45 -0.91; Zn 2.18 0.85 -0.88; In -1.54 1.81 -1.27; O 0.89 1.48 -2.15; O -0.72 1.03 2.68; Zn -2.12 -1.76 -1.62; O 1.23 -1.61 2.47; O 1.10 -3.16 -0.23; O 1.31 -1.69 -2.76", "imaginary_wavenumber_cm⁻¹": 1213}, "end": {"hydrogen_is": "a hydroxyl", "hydrogen": [{"nearest_O_Å": 0.97, "next_O_Å": 2.87, "between_those_O_Å": 3.6, "nearest_O's_metals": "Zn at 2.03 Å (4 O), Zn at 2.13 Å (3 O), In at 2.31 Å (6 O)", "Bader_charge_e": 0.57}], "trapped_electrons": {"of_the_highest_filled_level": "Zn with 3 O has 13% (and gains 0.43 e), Zn with 3 O has 12% (and gains 0.35 e), Zn with 3 O has 12% (and gains 0.41 e)", "closest_of_those_metals": "Zn–Zn at 2.47 Å, against 3.09 in the perfect film"}}, "end_over_the_start_eV": {"r²SCAN": -0.13, "HSE06": -0.15, "DD-PBE0": -0.12, "HISS": 0.04, "HSE06, relaxed": -0.15}, "barrier_eV": {"r²SCAN": 1.14, "HSE06": 1.2, "DD-PBE0": 1.23, "HISS": 1.43, "HSE06, relaxed": 1.16}, "barrier's_range_across_methods": {"eV": 0.29, "percent_of_their_mean": 23}, "zero-point_change_eV": -0.09, "rates": {"100 °C": {"prefactor_THz": 1200.0, "log10_of_the_rate_per_second": {"r²SCAN": -0.3, "HSE06": -1.1, "DD-PBE0": -1.5, "HISS": -4.2, "HSE06, relaxed": -0.6}, "range_in_decades": 3.9, "H's_rate_over_D's": 3.7}, "250 °C": {"prefactor_THz": 390.0, "log10_of_the_rate_per_second": {"r²SCAN": 3.6, "HSE06": 3.1, "DD-PBE0": 2.8, "HISS": 0.8, "HSE06, relaxed": 3.4}, "range_in_decades": 2.8, "H's_rate_over_D's": 2.2}, "400 °C": {"prefactor_THz": 260.0, "log10_of_the_rate_per_second": {"r²SCAN": 5.9, "HSE06": 5.5, "DD-PBE0": 5.2, "HISS": 3.7, "HSE06, relaxed": 5.7}, "range_in_decades": 2.2, "H's_rate_over_D's": 1.8}}}, {"hop": "from H on metal to a hydroxyl", "saddles_on_the_way": 2, "H_moves_Å": [4.26], "film's_change": {"furthest_move": "Ga by 0.91 Å", "move_over_0.5_Å": "1 Ga, 1 Zn and 2 O", "bonds_broken": "1 Ga–O and 2 Zn–O", "bonds_made": "1 Ga–O and 2 Zn–O"}, "saddle": {"its_unstable_mode_moves_most": "H", "hydrogen": [{"nearest_O_Å": 1.402, "next_O_Å": 2.46, "between_those_O_Å": 2.84, "nearest_O's_metals": "Ga at 1.93 Å (4 O), In at 2.16 Å (5 O), In at 2.30 Å (5 O)", "its_metals": "Zn at 1.86 Å (3 O), Zn at 1.89 Å (3 O), In at 2.25 Å (5 O)", "Bader_charge_e": 0.01}], "atoms_within_3.5_Å_of_the_moving_H_xyz": "H 0.00 0.00 0.00; O 1.00 -0.98 -0.15; Zn -0.40 1.79 -0.34; Zn -1.84 -0.20 -0.37; In -0.27 -1.43 1.71; O 1.04 1.37 -1.76; In 0.82 -0.67 -2.28; O -1.62 -2.07 0.27; O -1.37 -0.60 -2.29; Ga 2.49 -0.66 1.03; O 1.32 -0.32 2.44; O 0.94 2.60 0.73; O -1.73 -0.44 2.92; O -1.80 2.55 -1.54", "imaginary_wavenumber_cm⁻¹": 1287}, "end": {"hydrogen_is": "a hydroxyl", "hydrogen": [{"nearest_O_Å": 0.984, "next_O_Å": 1.76, "between_those_O_Å": 2.69, "nearest_O's_metals": "In at 2.12 Å (5 O), In at 2.21 Å (5 O)", "Bader_charge_e": 0.6}], "trapped_electrons": {"of_the_highest_filled_level": "Zn with 3 O has 14% (and gains 0.46 e), Zn with 3 O has 12% (and gains 0.33 e), Zn with 3 O has 12% (and gains 0.39 e)", "closest_of_those_metals": "Zn–Zn at 2.51 Å, against 3.09 in the perfect film"}}, "end_over_the_start_eV": {"r²SCAN": -0.62, "HSE06": -0.67, "DD-PBE0": -0.66, "HISS": -0.57, "HSE06, relaxed": -0.67}, "barrier_eV": {"r²SCAN": 1.47, "HSE06": 1.59, "DD-PBE0": 1.66, "HISS": 1.95, "HSE06, relaxed": 1.59}, "barrier's_range_across_methods": {"eV": 0.48, "percent_of_their_mean": 29}, "zero-point_change_eV": -0.1, "rates": {"100 °C": {"prefactor_THz": 1300.0, "log10_of_the_rate_per_second": {"r²SCAN": -4.7, "HSE06": -6.4, "DD-PBE0": -7.2, "HISS": -11.2, "HSE06, relaxed": -6.3}, "range_in_decades": 6.5, "H's_rate_over_D's": 3.7}, "250 °C": {"prefactor_THz": 400.0, "log10_of_the_rate_per_second": {"r²SCAN": 0.4, "HSE06": -0.8, "DD-PBE0": -1.3, "HISS": -4.2, "HSE06, relaxed": -0.7}, "range_in_decades": 4.7, "H's_rate_over_D's": 2.1}, "400 °C": {"prefactor_THz": 260.0, "log10_of_the_rate_per_second": {"r²SCAN": 3.4, "HSE06": 2.5, "DD-PBE0": 2.0, "HISS": -0.2, "HSE06, relaxed": 2.5}, "range_in_decades": 3.6, "H's_rate_over_D's": 1.7}}}, {"hop": "H moves among the metals", "saddles_on_the_way": 2, "H_moves_Å": [3.67], "film's_change": {"furthest_move": "Zn by 2.00 Å", "move_over_0.5_Å": "1 Zn", "bonds_broken": "2 Zn–O", "bonds_made": "2 Zn–O"}, "saddle": {"its_unstable_mode_moves_most": "H", "hydrogen": [{"nearest_O_Å": 2.294, "its_metals": "Zn at 1.56 Å (2 O), Zn at 1.76 Å (4 O)", "Bader_charge_e": -0.36}], "atoms_within_3.5_Å_of_the_moving_H_xyz": "H 0.00 0.00 0.00; Zn -0.77 1.31 0.35; Zn 0.34 -0.01 -1.72; O 1.22 -1.63 -1.07; O 1.45 -0.19 1.87; O -1.21 1.56 -1.57; In 2.58 -0.83 0.28; Zn 0.18 -1.50 2.31; O -0.82 -2.54 0.98; Zn -0.54 -2.71 -0.98; O -0.98 -1.42 -2.60; O -1.06 2.49 1.73; Zn -2.21 0.09 -2.46", "imaginary_wavenumber_cm⁻¹": 221}, "end": {"hydrogen_is": "H on metal", "hydrogen": [{"nearest_O_Å": 2.474, "its_metals": "Zn at 1.57 Å (3 O)", "Bader_charge_e": -0.37}]}, "end_over_the_start_eV": {"r²SCAN": 1.18, "HSE06": 1.28, "DD-PBE0": 1.31, "HISS": 1.44, "HSE06, relaxed": 1.28}, "barrier_eV": {"r²SCAN": 1.59, "HSE06": 1.6, "DD-PBE0": 1.61, "HISS": 1.6, "HSE06, relaxed": 1.6}, "barrier's_range_across_methods": {"eV": 0.02, "percent_of_their_mean": 1}, "zero-point_change_eV": 0.03, "rates": {"100 °C": {"prefactor_THz": 4.7, "log10_of_the_rate_per_second": {"r²SCAN": -8.8, "HSE06": -8.9, "DD-PBE0": -9.0, "HISS": -8.9, "HSE06, relaxed": -8.9}, "range_in_decades": 0.2, "H's_rate_over_D's": 1.1}, "250 °C": {"prefactor_THz": 6.6, "log10_of_the_rate_per_second": {"r²SCAN": -2.5, "HSE06": -2.6, "DD-PBE0": -2.6, "HISS": -2.6, "HSE06, relaxed": -2.6}, "range_in_decades": 0.2, "H's_rate_over_D's": 1.1}, "400 °C": {"prefactor_THz": 7.7, "log10_of_the_rate_per_second": {"r²SCAN": 1.0, "HSE06": 0.9, "DD-PBE0": 0.9, "HISS": 0.9, "HSE06, relaxed": 0.9}, "range_in_decades": 0.1, "H's_rate_over_D's": 1.2}}}]}], "note_on_the_runs": "A run of rough relaxations has up to four, with the time of all and the steps of the longest.", "run_times": ["rough r²SCAN relaxations of a search, in our DFT code, 17 runs (156 atoms): 233 to 683 s each on 8 vCPUs (AMD EPYC).", "rough r²SCAN bands, with their saddles and descents, in our DFT code, 25 runs (156 atoms): 212 to 1,506 s each on 8 vCPUs (AMD EPYC, Intel Xeon).", "r²SCAN saddle search and single point, in our DFT code, 3 runs (156 atoms): 240 to 300 s each on 8 vCPUs (AMD EPYC).", "single points in HSE06, DD-PBE0, HISS, with the search for lower states, in our DFT code, 6 runs (156 atoms): 34 to 59 s each on one H200.", "HSE06 saddle search and single point, in our DFT code, 3 runs (156 atoms): 22 to 43 s each on one H200.", "r²SCAN relaxation and single point, in our DFT code, 3 runs (156 atoms): 168 to 271 s each on 8 vCPUs (AMD EPYC).", "HSE06 relaxation and single point, in our DFT code, 3 runs (156 atoms): 20 to 29 s each on one H200.", "the whole cell's rough r²SCAN force constants, by finite differences, in our DFT code, 4 runs (156 atoms): 154 to 179 s each on one H200."]}